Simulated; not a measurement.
{"series": "Adsorption of the hydrides of C, N, O and F on Si(111), with one OH on each top Si atom", "what_changes": "the element", "about": "These values are gathered from the members' own records, and the series may have further members that aren't given here. A pair of members is compared in the methods that have both. The methods disagree on it if two put it in opposite orders, each by more than any stated margin, and it's otherwise too close to tell if one is within that margin. Signs are counted likewise. A percentage is null where the mean size is within the margin. Agreement between methods doesn't show that they're right.", "quantities": [{"quantity": "adsorption energy, in eV", "methods_and_checks": ["Plane-wave PAW DFT, with one adsorbate in a periodic slab's cell. A learned potential proposed the poses, r²SCAN+rVV10 relaxed the best, and the other functionals took its lowest structure, which they relaxed again on metals and left as it was elsewhere, so another form may be lower in them. Each value is for the lowest structure found in which the adsorbate stays whole, counted from the clean slab and the free adsorbate, and is negative for binding. A member that reacted in every start, or in effect in its lowest structure, is missing. Reactions weren't searched for and no barrier was calculated, so a member with no remark on a lower product may be only metastable too. Members can also differ in their cell, as each one's coverage shows, and unlike surfaces in their slab's thickness and in how fully they're ended."], "members": [{"member": "CH4", "note": "0.9 per nm²; no bond to the surface; its class is unchecked against measurements", "r²SCAN+rVV10": -0.13, "rev-vdW-DF2": -0.12, "RPBE-D3": -0.14, "HSE06-D3": -0.15, "ωB97M-V": -0.13}, {"member": "NH3", "note": "0.9 per nm²; hydrogen-bonded; its class is unchecked against measurements", "r²SCAN+rVV10": -0.74, "rev-vdW-DF2": -0.73, "RPBE-D3": -0.69, "HSE06-D3": -0.73, "ωB97M-V": -0.65}, {"member": "H2O", "note": "0.9 per nm²; hydrogen-bonded; its class is unchecked against measurements", "r²SCAN+rVV10": -0.83, "rev-vdW-DF2": -0.79, "RPBE-D3": -0.69, "HSE06-D3": -0.79, "ωB97M-V": -0.75}, {"member": "HF", "note": "0.9 per nm²; hydrogen-bonded; its class is unchecked against measurements", "r²SCAN+rVV10": -0.8, "rev-vdW-DF2": -0.76, "RPBE-D3": -0.64, "HSE06-D3": -0.73, "ωB97M-V": -0.7}], "agreement": {"margin": 0.05, "all methods": {"on_each_member's_sign": {"agree": 4, "disagree": 0}, "on_each_pair's_order": {"agree": 3, "disagree": 0, "too_close_to_tell": 3}}, "rev-vdW-DF2 against r²SCAN+rVV10": {"on_each_member's_sign": {"agree": 4, "disagree": 0}, "on_each_pair's_order": {"agree": 4, "disagree": 0, "too_close_to_tell": 2}, "mean_difference": 0.025, "mean_absolute_difference_as_percent_of_the_mean_size": 4.0, "mean_absolute_difference_in_changes_between_members_as_percent_of_their_mean_size": 5.6}, "RPBE-D3 against r²SCAN+rVV10": {"on_each_member's_sign": {"agree": 4, "disagree": 0}, "on_each_pair's_order": {"agree": 3, "disagree": 0, "too_close_to_tell": 3}, "mean_difference": 0.085, "mean_absolute_difference_as_percent_of_the_mean_size": 14.4, "mean_absolute_difference_in_changes_between_members_as_percent_of_their_mean_size": 27.8}, "HSE06-D3 against r²SCAN+rVV10": {"on_each_member's_sign": {"agree": 4, "disagree": 0}, "on_each_pair's_order": {"agree": 4, "disagree": 0, "too_close_to_tell": 2}, "mean_difference": 0.025, "mean_absolute_difference_as_percent_of_the_mean_size": 5.6, "mean_absolute_difference_in_changes_between_members_as_percent_of_their_mean_size": 13.9}, "ωB97M-V against r²SCAN+rVV10": {"on_each_member's_sign": {"agree": 4, "disagree": 0}, "on_each_pair's_order": {"agree": 4, "disagree": 0, "too_close_to_tell": 2}, "mean_difference": 0.0675, "mean_absolute_difference_as_percent_of_the_mean_size": 10.8, "mean_absolute_difference_in_changes_between_members_as_percent_of_their_mean_size": 14.4}}}]}